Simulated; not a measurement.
{"subject": "Segregation of Ta to the Σ11 (113)[1-10] symmetric tilt boundary of Mo (bcc)", "series": ["Guests at the Σ11 (113)[1-10] symmetric tilt boundary of Mo (bcc), in which the guest changes", "Ta at the grain boundaries of Mo (bcc), in which the boundary changes", "Ta at the Σ11 (113)[1-10] symmetric tilt boundary of bcc metals, in which the host changes"], "method": "Plane-wave PAW r²SCAN, at a cutoff of 450 eV, with no spin–orbit coupling, zero-point energy or entropy. The periodic cell has 168 sites and one guest for every 0.99 nm² of the boundary, 10.0 Å from its images. Its size is fixed, and its second boundary, whose atoms are held, is 13.6 Å away. The learned potential PET-MAD proposed forms at the boundary from 31 starts. r²SCAN relaxed 7 of those forms, mostly the likeliest to be lowest. The perfect crystal, in a cell of 128 sites, was searched likewise. The starts had the guest both on sites and in holes, and an atom that it replaces goes to the perfect crystal. A guest beside a vacancy wasn't tried, and a large one may lie lower there. Relaxations ran to 0.015 eV/Å, looser than the program's default, on 4 k-points with a Gaussian smearing of 0.25 eV. Each energy is a single point on 22 k-points, at a smearing of 0.15 eV, with a search for lower electronic states, extrapolated to no smearing. In those the program solves a few k-points and interpolates to the rest, which isn't its default, and the search's trials take a coarser mesh. The other cells' meshes are about as dense. The other methods are such single points on r²SCAN's lowest structures, scaled to their own volume of Mo: PBEsol (300 eV, lengths × 0.9932) and RPBE (300 eV, lengths × 1.008). Neighbours are an element's atoms up to 1.25 times as far as its nearest. A segregation energy is a form's energy less that of the guest's lowest form in the perfect crystal, so a negative one means that the boundary binds it. Whether the guest would dissolve or precipitate isn't tested.", "known_errors": "In our tests on 14 cases in metals, twice the area moved the lowest segregation energy by 0.04 eV on average (6% of the mean size, and at most 0.20 eV), and the change in the work of separation by 0.05 eV on average (5% of the mean size, and at most 0.39 eV). Harder searches on other potentials found a form over 0.05 eV lower, in the bulk or at the boundary, in none of 40 random cases, and on the faces in 1 of 40.", "lab_check": "This sort missed its lab check, of segregation energies in metals. Differences between guests' enthalpies in one metal were off by 0.43 eV, or 139% of their measured size. The median of three of our higher-energy boundaries stood for a polycrystal. Ours is the lowest site's energy at 0 K, while a measurement is made hot, and averages over many sites.", "clean_boundary": {"method": "r²SCAN", "crystal": "bcc", "sigma": 11, "disorientation_deg": 50.48, "energy_J_m2": 2.032, "excess_volume_A": 0.28, "work_of_separation_J_m2": 4.6, "roomiest_hole_radius_A": 2.22, "roomiest_hole_radius_in_the_bulk_A": 1.76, "repeat_in_coincidence_cells": 1, "found_by": "A search of 5,109 trials on interatomic potentials, ranked by the learned PET-MAD, varied the grains' slide, the boundary's number of atoms and its repeat, at the crystal's composition. r²SCAN relaxed the lowest candidates, and this is the lowest of those that ended soundly, or the simplest that ties with it."}, "in_the_perfect_crystal": [{"form": "in place of Mo", "r²SCAN": {"site_without_the_guest": {"neighbours": "14 Mo at a mean 2.91 Å", "Voronoi_volume_A3": 15.6}, "guest_to_neighbours_A": {"Mo": [2.75, 2.75, 2.75, 2.75, 2.75, 2.75, 2.75, 2.75, 3.15, 3.15, 3.15, 3.15, 3.15, 3.15]}, "guest_Voronoi_volume_A3": 15.9, "largest_move_of_the_host_A": 0.02, "guest_Bader_charge_e": 0.61}}], "at_the_boundary": [{"form": "in place of Mo, 0.4 Å from the plane (the roomiest site)", "such_places_per_nm2": 3.04, "r²SCAN": {"site_without_the_guest": {"neighbours": "10 Mo at a mean 3.01 Å", "Voronoi_volume_A3": 19.8}, "guest_to_neighbours_A": {"Mo": [2.71, 3.0, 3.0, 3.02, 3.09, 3.1, 3.12, 3.14, 3.18, 3.2, 3.2, 3.28, 3.28, 3.28, 3.28]}, "guest_Voronoi_volume_A3": 20.1, "largest_move_of_the_host_A": 0.06, "guest_Bader_charge_e": 0.84, "segregation_energy_eV": -0.42}}, {"form": "in place of Mo, 2.7 Å from the plane", "such_places_per_nm2": 3.04, "r²SCAN": {"site_without_the_guest": {"neighbours": "14 Mo at a mean 2.96 Å", "Voronoi_volume_A3": 16.7}, "guest_to_neighbours_A": {"Mo": [2.71, 2.75, 2.75, 2.76, 2.82, 2.82, 2.9, 3.02, 3.02, 3.19, 3.19, 3.19, 3.27, 3.32]}, "guest_Voronoi_volume_A3": 17.1, "largest_move_of_the_host_A": 0.05, "guest_Bader_charge_e": 0.66, "segregation_energy_eV": -0.06}}, {"form": "in place of Mo, 0.2 Å from the plane", "such_places_per_nm2": 3.04, "r²SCAN": {"site_without_the_guest": {"neighbours": "14 Mo at a mean 2.97 Å", "Voronoi_volume_A3": 16.7}, "guest_to_neighbours_A": {"Mo": [2.73, 2.78, 2.78, 2.8, 2.8, 2.81, 2.87, 2.88, 3.18, 3.22, 3.24, 3.24, 3.26, 3.26]}, "guest_Voronoi_volume_A3": 17.1, "largest_move_of_the_host_A": 0.12, "guest_Bader_charge_e": 0.55, "segregation_energy_eV": 0.0}}, {"form": "in place of Mo, 3.1 Å from the plane", "such_places_per_nm2": 3.04, "r²SCAN": {"site_without_the_guest": {"neighbours": "14 Mo at a mean 2.93 Å", "Voronoi_volume_A3": 16.0}, "guest_to_neighbours_A": {"Mo": [2.7, 2.75, 2.75, 2.75, 2.79, 2.79, 2.85, 3.05, 3.05, 3.05, 3.16, 3.18, 3.18, 3.22]}, "guest_Voronoi_volume_A3": 16.5, "largest_move_of_the_host_A": 0.12, "guest_Bader_charge_e": 0.64, "segregation_energy_eV": 0.02}}, {"form": "in place of Mo, 3.8 Å from the plane", "such_places_per_nm2": 3.04, "r²SCAN": {"site_without_the_guest": {"neighbours": "14 Mo at a mean 2.90 Å", "Voronoi_volume_A3": 15.6}, "guest_to_neighbours_A": {"Mo": [2.7, 2.73, 2.73, 2.74, 2.74, 2.77, 2.8, 2.85, 3.0, 3.13, 3.16, 3.17, 3.18, 3.18]}, "guest_Voronoi_volume_A3": 15.9, "largest_move_of_the_host_A": 0.05, "guest_Bader_charge_e": 0.64, "segregation_energy_eV": 0.06}}, {"form": "in place of Mo, 1.3 Å from the plane", "such_places_per_nm2": 3.04, "r²SCAN": {"site_without_the_guest": {"neighbours": "11 Mo at a mean 2.89 Å", "Voronoi_volume_A3": 17.1}, "guest_to_neighbours_A": {"Mo": [2.72, 2.76, 2.76, 2.8, 2.8, 2.81, 2.9, 2.94, 3.22, 3.23, 3.25, 3.33, 3.33]}, "guest_Voronoi_volume_A3": 17.7, "largest_move_of_the_host_A": 0.09, "guest_Bader_charge_e": 0.55, "segregation_energy_eV": 0.1}}, {"form": "in place of Mo, 0.2 Å from the plane (the tightest site)", "such_places_per_nm2": 3.04, "r²SCAN": {"site_without_the_guest": {"neighbours": "11 Mo at a mean 2.77 Å", "Voronoi_volume_A3": 15.1}, "guest_to_neighbours_A": {"Mo": [2.52, 2.55, 2.72, 2.72, 2.73, 2.73, 2.85, 2.97, 2.97, 3.0, 3.01]}, "guest_Voronoi_volume_A3": 15.7, "largest_move_of_the_host_A": 0.08, "guest_Bader_charge_e": 0.34, "segregation_energy_eV": 0.46}}], "lowest_form": {"segregation_energy_eV": {"r²SCAN": -0.42, "PBEsol": -0.42, "RPBE": -0.4}, "agreement": "The methods agree on the sign. In r²SCAN, PBEsol and RPBE the boundary binds the guest. They span 0.02 eV, or 5% of the largest."}, "cohesion": {"method": "The cell is parted at the weakest cut that was found for the clean boundary (others may be as weak) by 13 Å of vacuum, with a dipole correction, and relaxed. The change in the work of separation is the guest's energy on the faces less that in its lowest form at the boundary (Rice and Wang's measure), so a positive one strengthens it and a negative one embrittles it. This is ideal brittle parting, with no plasticity, and it matters only as far as the guest gathers there. r²SCAN relaxed 4 of the potential's forms on the faces. Some places that would also draw an added Mo atom out of the perfect crystal aren't counted for an added guest.", "lab_check": "This sort passed its lab check, of the sign of a guest's effect on cohesion in metals. Most of those measurements are loose, and the size of the change is unchecked.", "with_the_guest_in_its_lowest_form_on_or_just_under_either_face": {"form": "in place of Mo, 2.6 Å beneath the outermost plane of a face", "r²SCAN": {"site_without_the_guest": {"neighbours": "12 Mo at a mean 2.84 Å", "Voronoi_volume_A3": 15.3}, "guest_to_neighbours_A": {"Mo": [2.6, 2.74, 2.74, 2.74, 2.75, 2.77, 2.78, 2.8, 2.97, 3.12, 3.12, 3.13, 3.16, 3.16]}, "guest_Voronoi_volume_A3": 15.6, "largest_move_of_the_host_A": 0.1, "guest_Bader_charge_e": 0.72, "change_in_work_function_eV": 0.01, "segregation_energy_eV": 0.06}, "change_in_work_of_separation_eV_per_guest": {"r²SCAN": 0.48, "PBEsol": 0.47, "RPBE": 0.46}, "at_this_coverage": {"r²SCAN": {"J_m2": 0.08, "percent_of_the_clean_work": 1.7}}, "agreement": "The methods agree on the sign. In r²SCAN, PBEsol and RPBE it raises the work of separation of the boundary. They span 0.02 eV, or 4% of the largest."}, "with_the_guest_left_where_that_cut_finds_it": {"form": "in place of Mo, 0.7 Å beneath the outermost plane of a face, though open to the vacuum", "r²SCAN": {"site_without_the_guest": {"neighbours": "8 Mo at a mean 2.83 Å"}, "guest_to_neighbours_A": {"Mo": [2.69, 2.73, 2.74, 2.75, 2.77, 3.11, 3.12, 3.13, 3.13, 3.17]}, "largest_move_of_the_host_A": 0.04, "guest_Bader_charge_e": 0.44, "change_in_work_function_eV": 0.03, "segregation_energy_eV": 0.19}, "change_in_work_of_separation_eV_per_guest": {"r²SCAN": 0.61, "PBEsol": 0.54, "RPBE": 0.57}, "at_this_coverage": {"r²SCAN": {"J_m2": 0.1, "percent_of_the_clean_work": 2.2}}, "agreement": "The methods agree on the sign. In r²SCAN, PBEsol and RPBE it raises the work of this parting, which isn't the easiest. They span 0.07 eV, or 11% of the largest."}}, "structure": {"about": "The lowest form at the boundary, relaxed in r²SCAN, in Å, from the guest outwards. The boundary is normal to z.", "cell": [[6.684, 7.389, 0.0], [-6.684, 7.389, 0.0], [0.0, 0.0, 27.151]], "atoms": "Ta 0.00 0.00 0.00; Mo 0.00 -2.71 -0.05; Mo -2.23 2.01 -0.07; Mo 2.23 2.01 -0.07; Mo 0.00 2.75 1.24; Mo -2.23 0.64 2.05; Mo 2.23 0.64 2.05; Mo 0.00 2.81 -1.35; Mo 0.00 -1.32 2.85; Mo 0.00 -1.24 -2.93; Mo -2.23 0.71 -2.19; Mo 2.23 0.71 -2.19; Mo -2.21 -1.95 1.43; Mo 2.22 -1.95 1.43; Mo -2.22 -1.88 -1.50; Mo 2.23 -1.88 -1.50; Mo 0.00 1.35 3.42; Mo 0.00 1.43 -3.53; Mo -4.44 0.01 0.17; Mo 4.44 0.01 0.18; Mo 0.00 -3.88 -2.63; Mo 0.00 -3.97 2.53; Mo -2.23 3.44 2.52; Mo 2.23 3.44 2.52; Mo -2.22 3.52 -2.63; Mo 2.23 3.52 -2.63; Mo -2.23 -0.65 4.34; Mo 2.23 -0.65 4.34; Mo -2.23 -0.57 -4.45; Mo 2.23 -0.57 -4.45; Mo 2.24 4.77 -0.03; Mo -2.24 4.77 -0.03; Mo -2.23 -4.62 -1.35; Mo 2.23 -4.62 -1.35; Mo -2.22 -4.66 1.23; Mo 2.23 -4.66 1.23; Mo 0.00 -5.43 -0.08; Mo -4.45 -1.31 2.85; Mo 4.46 -1.31 2.85; Mo -4.45 -1.22 -2.92; Mo 4.46 -1.22 -2.92; Mo -2.23 -3.29 3.92; Mo 2.23 -3.29 3.92; Mo -2.23 -3.20 -4.01; Mo 2.23 -3.20 -4.01; Mo 0.00 5.44 1.43; Mo 0.00 4.10 3.92; Mo -2.23 2.06 4.85; Mo 2.23 2.06 4.85; Mo 0.00 5.53 -1.49; Mo 0.00 0.02 5.77; Mo -4.45 1.36 3.43; Mo 4.45 1.36 3.43; Mo 0.00 4.20 -4.01; Mo -2.22 2.15 -4.96; Mo 2.22 2.15 -4.96; Mo 0.00 0.11 -5.87; Mo -4.45 1.44 -3.56; Mo 4.45 1.44 -3.56; Mo 0.00 -2.65 5.32; Mo 0.00 -2.56 -5.41; Mo 0.00 2.71 6.25; Mo 0.00 2.80 -6.36; Mo 0.00 -6.68 -2.22; Mo 0.00 -6.75 2.06; Mo 0.00 -5.33 4.85; Mo 0.00 -5.24 -4.96; Mo -4.45 0.01 5.77; Mo 4.45 0.01 5.77; Mo -2.23 -1.99 6.74; Mo 2.23 -1.99 6.74; Mo -4.45 0.10 -5.88; Mo 4.45 0.11 -5.88; Mo 2.23 -1.90 -6.84; Mo -2.23 -1.90 -6.84; Mo -2.23 4.74 5.32; Mo 2.23 4.74 5.32; Mo 2.23 0.69 7.22; Mo -2.23 0.69 7.22; Mo -2.23 4.83 -5.42; Mo 2.23 4.83 -5.42; Mo -2.23 0.79 -7.32; Mo 2.23 0.79 -7.32; Mo 0.00 6.74 4.34; Mo 2.23 -4.68 6.25; Mo -2.23 -4.68 6.25; Mo 0.00 6.82 -4.45; Mo 2.23 -4.58 -6.36; Mo -2.23 -4.58 -6.36; Mo 0.00 -1.33 8.16; Mo 0.00 -1.23 -8.26; Mo 0.00 5.40 6.74; Mo 0.00 -3.99 7.71; Mo -2.23 3.40 7.71; Mo 2.23 3.40 7.71; Mo 0.00 1.34 8.62; Mo 0.00 -3.90 -7.81; Mo 0.00 5.49 -6.84; Mo 2.23 3.49 -7.81; Mo -2.23 3.49 -7.81; Mo 0.00 1.45 -8.73; Mo 4.45 -1.33 8.16; Mo -4.46 -1.33 8.16; Mo 4.45 -1.24 -8.26; Mo -4.46 -1.24 -8.26; Mo 4.46 1.34 8.62; Mo -4.46 1.34 8.62; Mo 0.00 -6.70 7.22; Mo 2.23 -0.70 9.58; Mo -2.23 -0.70 9.58; Mo 0.00 -6.60 -7.32; Mo 4.45 1.45 -8.73; Mo -4.46 1.45 -8.73; Mo 2.23 -0.60 -9.66; Mo -2.23 -0.60 -9.66; Mo 2.23 -3.33 9.13; Mo -2.23 -3.33 9.13; Mo 0.00 4.06 9.13; Mo 2.23 -3.23 -9.24; Mo -2.23 -3.23 -9.24; Mo 0.00 4.15 -9.23; Mo 2.23 2.05 10.02; Mo -2.23 2.05 10.02; Mo 2.23 2.15 -10.15; Mo -2.23 2.15 -10.15; Mo 0.00 -0.02 10.96; Mo 0.00 -2.67 10.66; Mo 0.00 -2.57 -10.72; Mo 0.00 0.07 -11.06; Mo 0.00 -5.34 10.02; Mo 0.00 -5.24 -10.15; Mo 0.00 6.69 9.58; Mo 0.00 2.78 11.37; Mo 0.00 6.79 -9.66; Mo 4.46 -0.02 10.96; Mo -4.46 -0.02 10.96; Mo 2.23 4.72 10.66; Mo -2.23 4.72 10.66; Mo 0.00 2.87 -11.52; Mo 4.45 0.07 -11.06; Mo -4.46 0.07 -11.06; Mo 2.23 4.82 -10.72; Mo -2.23 4.82 -10.72; Mo 2.23 0.72 12.23; Mo -2.23 0.72 12.23; Mo 2.23 -2.02 12.09; Mo -2.23 -2.02 12.09; Mo 2.23 -4.60 11.37; Mo -2.23 -4.60 11.37; Mo 2.23 -1.93 -12.14; Mo -2.23 -1.93 -12.14; Mo 2.23 0.78 -12.34; Mo -2.23 0.78 -12.34; Mo 2.23 -4.52 -11.52; Mo -2.23 -4.52 -11.52; Mo 0.00 5.37 12.09; Mo 0.00 5.46 -12.14; Mo 0.00 1.53 13.50; Mo 0.00 -1.25 13.55; Mo 0.00 -6.67 12.23; Mo 0.00 -3.89 -13.40; Mo 0.00 -6.61 -12.34; Mo 2.23 3.50 -13.40; Mo -2.23 3.50 -13.40; Mo 4.45 1.53 13.50; Mo -4.46 1.53 13.50; Mo 4.45 -1.25 13.55; Mo -4.46 -1.25 13.55"}, "run_times": ["relaxations with the learned potential PET-MAD, which propose the guest's sites, 3 runs (128 to 168 atoms): 126 to 264 s each on 16 vCPUs (AMD EPYC).", "r²SCAN relaxation, 4 runs (128 to 129 atoms): 153 to 1,022 s each on 8 vCPUs (AMD EPYC).", "r²SCAN single point, with a search for lower electronic states, in the DFT code, 9 runs (128 to 168 atoms): 340 to 2,681 s each on 16 vCPUs (AMD EPYC, Intel Xeon).", "r²SCAN single point, with a search for lower electronic states, in the DFT code, 2 runs (128 to 168 atoms): 33 to 97 s each on one H200.", "PBEsol stresses of the perfect crystal, for its lattice, in the DFT code (1 atoms): 5 s on 16 vCPUs (AMD EPYC).", "PBEsol single point, with a search for lower electronic states, in the DFT code, 3 runs (128 to 168 atoms): 22 to 42 s each on one H200.", "PBEsol single point, with a search for lower electronic states, in the DFT code, 2 runs (128 to 168 atoms): 144 to 466 s each on 16 vCPUs (AMD EPYC).", "RPBE stresses of the perfect crystal, for its lattice, in the DFT code (1 atoms): 4 s on 16 vCPUs (AMD EPYC).", "RPBE single point, with a search for lower electronic states, in the DFT code, 3 runs (128 to 168 atoms): 18 to 32 s each on one H200.", "RPBE single point, with a search for lower electronic states, in the DFT code, 2 runs (128 to 168 atoms): 100 to 672 s each on 16 vCPUs (AMD EPYC, Intel Xeon).", "r²SCAN relaxation, 14 runs (168 atoms): 391 to 1,187 s each on 16 vCPUs (AMD EPYC, AMD EPYC 9755, Intel Xeon).", "r²SCAN relaxation (168 atoms): 22 s on one H200.", "r²SCAN single point, with a search for lower electronic states, in the DFT code, in which at least one calculation stopped for want of memory, 3 runs: 144 to 221 s each on 16 vCPUs (AMD EPYC, Intel Xeon).", "r²SCAN single point, with a search for lower electronic states, in the DFT code, 3 runs (168 atoms): 1,896 to 3,235 s each on 32 vCPUs (AMD EPYC 9755, Intel Xeon).", "PBEsol single point, with a search for lower electronic states, in the DFT code, 2 runs (168 atoms): 31 to 32 s each on one H100.", "RPBE single point, with a search for lower electronic states, in the DFT code, 2 runs (168 atoms): 34 to 43 s each on one H100."]}